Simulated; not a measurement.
{"material": "Fm-3m Mg₂Ge(110) on R-3m Ba₃V₂O₈(01-12)", "family": "junctions of semiconductors and insulators", "design": {"substrate": "Ba3V2O8", "film": "Mg2Ge", "fit": 1}, "method": "One abrupt interface between two stoichiometric slabs in vacuum, at 0 K, with the film strained to the substrate. Each crystal was relaxed beforehand in r²SCAN+rVV10 in VASP. The learned potential PET-MAD ranked its faces and endings, and with D3 chose the arrangement, and but for a ferromagnet set the film's thinning and inner displacements and each slab's far face, which DFT holds as they are. r²SCAN+rVV10 in our DFT code (PAW, 480 eV, dipole correction) relaxed up to 6 Å on each side of the interface, and the same atoms of each slab alone, for up to three pairs of endings. The values are those of the pair with the highest work of separation less what its two cuts cost in the potential. Band edges are those of the unstrained bulk crystals in HSE06, plus any spin–orbit shift from r²SCAN in VASP, lined up by the atoms' potentials in each slab's middle, and followed to the interface along any field there.", "check_against_measurements": {"summary": "The valence offsets were compared with published measurements on 103 pairs, whatever face was measured, and the conduction offsets on 40, many of them derived from measured gaps. They were 0.91 and 0.93 eV off (root mean square). Half of the valence offsets were within 0.38 eV, but 19 missed by over 1 eV, and the worst by 3.9 eV. Sorted afterwards, those with a face that is said to be made neutral by a partly filled plane, or with a warning of a field, did no better than predicting no change, and those with a gap of over 6 eV were about 1.2 eV off. The work and the dipole are unchecked. About a fifth of the library was added after this comparison: most of its magnets, ordered alloys and semimetals, every crystal of over 24 atoms, and those with Pr, Nd or a noble gas.", "properties": {"valence offset": {"bar": "missed, with a mean error in a change of 0.92 eV, against a bar of 0.35 and 1.76 for predicting no change", "least_change_taken_as_resolved": "0.95 eV"}, "conduction offset": {"bar": "missed, with a mean error in a change of 0.70 eV, against a bar of 0.35 and 1.42 for predicting no change", "least_change_taken_as_resolved": "0.95 eV"}}}, "known_limit": "Our DFT code often warns that a k-mesh, which is shifted off Γ, lacks the crystal's symmetry. For 107 bulk crystals with that warning, the HSE06 gaps were within 0.1 eV of VASP's. Its effect on the slabs is untested.", "warnings": ["Nothing tests whether the two crystals would react, or whether this interface could be grown. Other faces, endings or oxygen contents can give very different values."], "substrate": {"formula": "Ba3V2O8", "space_group": "R-3m", "lattice_lengths_A": [5.751, 5.751, 21.286], "face": "(01-12)", "cells_in_the_ending": 1, "outer_planes_before_relaxing": "BaO, O at 0.5 Å, V at 1.2 Å, BaO₄ at 2.1 Å", "hse06_gap_eV": 5.34, "spin_orbit_coupling_included": true, "bare_ionisation_energy_eV": 6.83, "bare_electron_affinity_eV": 1.49}, "film": {"formula": "Mg2Ge", "space_group": "Fm-3m", "lattice_lengths_A": [6.343, 6.343, 6.343], "face": "(110)", "cells_in_the_ending": 1, "outer_planes_before_relaxing": "Mg₂Ge, Mg₂Ge at 2.2 Å", "hse06_gap_eV": 0.42, "spin_orbit_coupling_included": true, "bare_ionisation_energy_eV": 4.25, "bare_electron_affinity_eV": 3.83}, "fit": "3 cells of Mg₂Ge(110) on 2 of Ba₃V₂O₈(01-12), with [1-1-2] along [01-1-1], in 90.1 Å² and 194 atoms; the film is strained by +4.7% and +0.9% in the plane and −1.1% along its normal", "values": {"valence_offset_eV": 4.54, "conduction_offset_eV": -0.38, "work_of_separation_J_per_m2": 0.84, "shortest_distance_across_A": 2.01, "interface_dipole_eV": 1.96, "alignment": "straddling (type I), with the lower conduction edge in Mg₂Ge and the higher valence edge in Mg₂Ge"}, "standard_errors": {}, "definitions": {"valence_offset_eV": "The film's valence edge less the substrate's.", "conduction_offset_eV": "The film's conduction edge less the substrate's.", "work_of_separation_J_per_m2": "The energy to part the interface into two relaxed slabs, with the film still strained.", "shortest_distance_across_A": "The shortest distance between an atom of the substrate and one of the film.", "interface_dipole_eV": "How far joining raises the film's levels against the substrate's, from where a common vacuum level puts them."}, "search": ["the learned potential PET-MAD, with D3's dispersion, relaxed 32 placings, and has a work of separation of 1.02 J/m² for this one", "Ba₃V₂O₈ ends, before relaxing and in one cell of its face, in BaO, O at 0.5 Å, V at 1.2 Å, BaO₄ at 2.1 Å", "Mg₂Ge ends, before relaxing and in one cell of its face, in Mg₂Ge, Mg₂Ge at 2.2 Å"], "other_endings": [], "bonding": "shortest distance across 2.01 Å (Mg–O, the film's atom first); contacts within 1.17 times their covalent radii and 0.7 Å of both atoms' shortest: Mg–O 5.5 per nm² at 2.01–2.20 Å, Mg–V 1.1 per nm² at 2.89 Å, Ge–Ba 3.3 per nm² at 3.08–3.85 Å, Mg–Ba 2.2 per nm² at 3.69–3.79 Å", "structure": {"cell_A": [[0.0, 7.834, 0.0], [-11.502, 0.0, 0.0], [0.0, 0.0, 53.76]], "symbols": "O Ba O V O O Ba O O V O Ba O O Ba O V O O Ba O O V O Ba O O Ba O V O O Ba O O V O Ba O O Ba O V O O Ba O O V O Ba O O Ba O V O O Ba O O V O Ba O O Ba O V O O Ba O O V O Ba O O Ba O V O O Ba O O V O Ba O O Ba O V O O Ba O O V O Ba O Mg Mg Ge Mg Mg Ge Mg Mg Ge Mg Mg Ge Mg Mg Ge Mg Mg Ge Mg Mg Ge Mg Mg Ge Mg Mg Ge Mg Mg Ge Mg Mg Ge Mg Mg Ge Mg Mg Ge Mg Mg Ge Mg Mg Ge Mg Mg Ge Mg Mg Ge Mg Mg Ge Mg Mg Ge Mg Mg Ge Mg Mg Ge Mg Mg Ge Mg Mg Ge Mg Mg Ge Mg Mg Ge Mg Mg Ge Mg Mg Ge Mg Mg Ge Mg Mg Ge Mg Mg Ge", "substrate_atoms": 104, "positions_from_the_learned_potential_A": [[-5.76, 6.18, 6.91], [-2.88, 5.49, 7.48], [-5.78, 1.03, 7.72], [-5.76, 7.28, 8.2], [-4.29, 3.85, 9.01], [-1.46, 3.85, 9.02], [-2.87, 1.53, 9.24], [-1.45, 7.01, 9.17], [-4.3, 7.02, 9.15], [-5.75, 3.64, 9.89], [-11.5, 2.11, 10.65], [-2.87, 5.39, 11.0], [-5.75, 4.82, 11.14], [-2.88, 0.28, 11.57], [-5.75, 7.56, 11.72], [-2.87, 3.01, 12.06], [-2.88, 1.48, 12.79], [-1.48, 5.93, 13.48], [-4.27, 5.93, 13.48], [-5.75, 3.61, 13.63], [-4.27, 1.3, 13.77], [-1.48, 1.3, 13.77], [-2.88, 5.74, 14.46], [-2.88, 4.2, 15.18], [-0.0, 7.49, 15.48], [-2.88, 6.95, 15.68], [-5.75, 2.38, 16.08], [-2.88, 1.84, 16.29], [-5.75, 5.14, 16.58], [-5.75, 3.59, 17.3], [-4.35, 0.2, 17.99], [-1.4, 0.2, 17.99], [-2.88, 5.72, 18.14], [-1.4, 3.41, 18.28], [-4.35, 3.41, 18.28], [-5.75, 0.02, 18.97], [-0.01, 6.33, 19.73], [-2.85, 1.75, 20.0], [-5.78, 1.23, 20.21], [-2.83, 4.5, 20.6], [-5.73, 3.97, 20.66], [-2.83, 7.24, 21.28], [-2.84, 5.64, 21.88], [-1.54, 1.86, 22.96], [-4.17, 2.42, 22.49], [-5.62, 7.72, 22.49], [-4.31, 5.45, 22.72], [-1.4, 5.36, 22.78], [-3.05, 2.04, 23.73], [-3.9, 0.73, 24.53], [-0.03, 3.81, 24.45], [-2.87, 3.35, 24.84], [-0.01, 6.18, 6.91], [-8.63, 5.49, 7.48], [-0.03, 1.03, 7.72], [-0.01, 7.28, 8.2], [-10.04, 3.85, 9.01], [-7.21, 3.85, 9.02], [-8.62, 1.53, 9.24], [-7.2, 7.01, 9.17], [-10.05, 7.02, 9.15], [-11.5, 3.64, 9.89], [-5.75, 2.11, 10.65], [-8.62, 5.39, 11.0], [-0.0, 4.82, 11.14], [-8.63, 0.28, 11.57], [-11.5, 7.56, 11.72], [-8.62, 3.01, 12.06], [-8.63, 1.48, 12.79], [-7.23, 5.93, 13.48], [-10.03, 5.93, 13.48], [0.0, 3.61, 13.63], [-10.03, 1.3, 13.77], [-7.23, 1.3, 13.77], [-8.63, 5.74, 14.46], [-8.63, 4.2, 15.18], [-5.75, 7.49, 15.48], [-8.63, 6.95, 15.68], [0.0, 2.38, 16.08], [-8.63, 1.84, 16.29], [-11.5, 5.14, 16.58], [0.0, 3.59, 17.3], [-10.1, 0.2, 17.99], [-7.15, 0.2, 17.99], [-8.63, 5.72, 18.14], [-7.15, 3.41, 18.28], [-10.1, 3.41, 18.28], [0.0, 0.02, 18.97], [-5.73, 6.34, 19.74], [-8.63, 1.72, 19.96], [-0.01, 1.23, 20.21], [-8.57, 4.45, 20.62], [-11.48, 3.93, 20.73], [-8.76, 7.19, 21.17], [-8.64, 5.63, 21.86], [-7.3, 1.94, 23.09], [-10.05, 2.27, 22.68], [-11.47, 7.61, 22.48], [-10.07, 5.3, 22.73], [-7.17, 5.5, 22.73], [-8.86, 1.71, 23.76], [-9.29, 0.14, 24.16], [-5.76, 3.89, 24.16], [-9.1, 2.44, 25.36], [-10.19, 4.56, 46.75], [-0.38, 2.18, 46.74], [-1.45, 4.67, 46.85], [-2.4, 3.38, 44.64], [-0.51, 5.97, 44.64], [-1.45, 0.76, 44.68], [-10.08, 4.67, 42.41], [-0.49, 2.06, 42.4], [-1.45, 4.67, 42.4], [-2.41, 3.36, 40.19], [-0.49, 5.98, 40.19], [-1.45, 0.76, 40.19], [-10.08, 4.67, 37.97], [-0.49, 2.06, 37.97], [-1.45, 4.67, 37.97], [-2.41, 3.36, 35.75], [-0.49, 5.98, 35.75], [-1.45, 0.76, 35.75], [-10.08, 4.67, 33.54], [-0.49, 2.06, 33.54], [-1.45, 4.67, 33.54], [-2.37, 3.34, 31.28], [-0.52, 6.0, 31.26], [-1.45, 0.76, 31.32], [-10.01, 4.59, 29.15], [-0.38, 2.01, 28.94], [-1.45, 4.65, 29.01], [-2.69, 3.3, 26.87], [-0.18, 6.39, 27.41], [-1.24, 0.85, 26.73], [-2.52, 7.17, 46.75], [-4.21, 4.79, 46.74], [-5.28, 7.28, 46.85], [-6.23, 5.99, 44.64], [-4.34, 0.74, 44.64], [-5.28, 3.37, 44.68], [-2.41, 7.28, 42.41], [-4.32, 4.68, 42.4], [-5.28, 7.28, 42.4], [-6.25, 5.97, 40.19], [-4.32, 0.76, 40.19], [-5.28, 3.37, 40.19], [-2.41, 7.28, 37.97], [-4.32, 4.68, 37.97], [-5.28, 7.28, 37.97], [-6.25, 5.97, 35.75], [-4.32, 0.76, 35.75], [-5.28, 3.37, 35.75], [-2.41, 7.28, 33.54], [-4.32, 4.68, 33.54], [-5.28, 7.28, 33.54], [-6.26, 5.99, 31.26], [-4.28, 0.76, 31.31], [-5.26, 3.37, 31.39], [-2.44, 7.41, 28.97], [-4.27, 4.67, 29.19], [-5.22, 7.32, 29.0], [-6.49, 5.68, 27.37], [-4.11, 0.72, 26.52], [-5.39, 3.25, 27.2], [-6.36, 1.95, 46.75], [-8.04, 7.4, 46.74], [-9.12, 2.06, 46.85], [-10.06, 0.77, 44.64], [-8.17, 3.35, 44.64], [-9.12, 5.98, 44.68], [-6.25, 2.06, 42.41], [-8.16, 7.29, 42.4], [-9.12, 2.06, 42.4], [-10.08, 0.75, 40.19], [-8.16, 3.37, 40.19], [-9.12, 5.98, 40.19], [-6.25, 2.06, 37.97], [-8.16, 7.29, 37.97], [-9.12, 2.06, 37.97], [-10.08, 0.75, 35.75], [-8.16, 3.37, 35.75], [-9.12, 5.98, 35.75], [-6.25, 2.06, 33.54], [-8.16, 7.29, 33.54], [-9.12, 2.06, 33.54], [-10.11, 0.76, 31.33], [-8.14, 3.37, 31.34], [-9.13, 5.98, 31.37], [-6.32, 1.98, 29.23], [-8.4, 7.3, 29.04], [-9.12, 2.03, 29.16], [-9.82, 0.55, 26.17], [-8.22, 3.26, 26.95], [-9.12, 5.84, 26.89]], "relaxed_positions_A": [[-5.76, 6.18, 6.91], [-2.88, 5.49, 7.48], [-5.78, 1.03, 7.72], [-5.76, 7.28, 8.2], [-4.29, 3.85, 9.01], [-1.46, 3.85, 9.02], [-2.87, 1.53, 9.24], [-1.45, 7.01, 9.17], [-4.3, 7.02, 9.15], [-5.75, 3.64, 9.89], [-11.5, 2.11, 10.65], [-2.87, 5.39, 11.0], [-5.75, 4.82, 11.14], [-2.88, 0.28, 11.57], [-5.75, 7.56, 11.72], [-2.87, 3.01, 12.06], [-2.88, 1.48, 12.79], [-1.48, 5.93, 13.48], [-4.27, 5.93, 13.48], [-5.75, 3.61, 13.63], [-4.27, 1.3, 13.77], [-1.48, 1.3, 13.77], [-2.88, 5.74, 14.46], [-2.88, 4.2, 15.18], [0.0, 7.49, 15.48], [-2.88, 6.95, 15.68], [-5.75, 2.38, 16.08], [-2.88, 1.84, 16.29], [-5.75, 5.14, 16.58], [-5.75, 3.59, 17.3], [-4.35, 0.2, 17.99], [-1.4, 0.2, 17.99], [-2.88, 5.72, 18.14], [-1.4, 3.41, 18.28], [-4.35, 3.41, 18.28], [-5.75, 0.02, 18.97], [-0.02, 6.31, 19.67], [-2.85, 1.76, 20.08], [-5.78, 1.21, 20.21], [-2.84, 4.49, 20.58], [-5.74, 3.97, 20.72], [-2.83, 7.22, 21.21], [-2.84, 5.64, 21.86], [-1.59, 1.91, 22.8], [-4.21, 2.44, 22.44], [-5.64, 7.76, 22.57], [-4.31, 5.47, 22.7], [-1.41, 5.36, 22.75], [-3.06, 2.08, 23.67], [-3.89, 0.76, 24.46], [0.0, 3.85, 24.56], [-2.87, 3.38, 24.76], [-0.01, 6.18, 6.91], [-8.63, 5.49, 7.48], [-0.03, 1.03, 7.72], [-0.01, 7.28, 8.2], [-10.04, 3.85, 9.01], [-7.21, 3.85, 9.02], [-8.62, 1.53, 9.24], [-7.2, 7.01, 9.17], [-10.05, 7.02, 9.15], [-11.5, 3.64, 9.89], [-5.75, 2.11, 10.65], [-8.62, 5.39, 11.0], [0.0, 4.82, 11.14], [-8.63, 0.28, 11.57], [-11.5, 7.56, 11.72], [-8.62, 3.01, 12.06], [-8.63, 1.48, 12.79], [-7.23, 5.93, 13.48], [-10.03, 5.93, 13.48], [0.0, 3.61, 13.63], [-10.03, 1.3, 13.77], [-7.23, 1.3, 13.77], [-8.63, 5.74, 14.46], [-8.63, 4.2, 15.18], [-5.75, 7.49, 15.48], [-8.63, 6.95, 15.68], [0.0, 2.38, 16.08], [-8.63, 1.84, 16.29], [-11.5, 5.14, 16.58], [0.0, 3.59, 17.3], [-10.1, 0.2, 17.99], [-7.15, 0.2, 17.99], [-8.63, 5.72, 18.14], [-7.15, 3.41, 18.28], [-10.1, 3.41, 18.28], [0.0, 0.02, 18.97], [-5.73, 6.31, 19.68], [-8.64, 1.73, 20.04], [-0.0, 1.21, 20.21], [-8.59, 4.43, 20.6], [-11.5, 3.93, 20.82], [-8.78, 7.17, 21.06], [-8.65, 5.64, 21.83], [-7.33, 2.01, 22.94], [-10.1, 2.31, 22.66], [-11.49, 7.65, 22.58], [-10.07, 5.33, 22.72], [-7.17, 5.53, 22.67], [-8.85, 1.78, 23.71], [-9.23, 0.18, 24.1], [-5.79, 3.89, 24.16], [-9.06, 2.5, 25.3], [-10.18, 4.56, 46.72], [-0.36, 2.18, 46.71], [-1.44, 4.67, 46.81], [-2.39, 3.38, 44.61], [-0.49, 5.97, 44.61], [-1.44, 0.76, 44.65], [-10.07, 4.67, 42.37], [-0.48, 2.06, 42.37], [-1.44, 4.67, 42.37], [-2.4, 3.36, 40.15], [-0.48, 5.98, 40.15], [-1.44, 0.76, 40.15], [-10.07, 4.67, 37.94], [-0.48, 2.06, 37.94], [-1.44, 4.67, 37.94], [-2.4, 3.36, 35.72], [-0.48, 5.98, 35.72], [-1.44, 0.76, 35.72], [-10.07, 4.67, 33.5], [-0.48, 2.06, 33.5], [-1.44, 4.67, 33.5], [-2.36, 3.35, 31.25], [-0.5, 5.99, 31.23], [-1.44, 0.76, 31.24], [-10.02, 4.58, 29.11], [-0.37, 2.0, 28.89], [-1.45, 4.66, 28.92], [-2.71, 3.3, 26.82], [-0.17, 6.41, 27.33], [-1.22, 0.87, 26.6], [-2.51, 7.17, 46.72], [-4.2, 4.79, 46.71], [-5.27, 7.28, 46.81], [-6.22, 5.99, 44.61], [-4.33, 0.74, 44.61], [-5.27, 3.37, 44.65], [-2.4, 7.28, 42.37], [-4.31, 4.68, 42.37], [-5.27, 7.28, 42.37], [-6.24, 5.97, 40.15], [-4.31, 0.76, 40.15], [-5.27, 3.37, 40.15], [-2.4, 7.28, 37.94], [-4.31, 4.68, 37.94], [-5.27, 7.28, 37.94], [-6.24, 5.97, 35.72], [-4.31, 0.76, 35.72], [-5.27, 3.37, 35.72], [-2.4, 7.28, 33.5], [-4.31, 4.68, 33.5], [-5.27, 7.28, 33.5], [-6.26, 5.99, 31.24], [-4.27, 0.76, 31.29], [-5.25, 3.37, 31.35], [-2.43, 7.39, 28.95], [-4.28, 4.67, 29.16], [-5.21, 7.32, 28.96], [-6.45, 5.73, 27.29], [-4.12, 0.7, 26.48], [-5.4, 3.25, 27.14], [-6.35, 1.95, 46.72], [-8.03, 7.4, 46.71], [-9.11, 2.06, 46.81], [-10.05, 0.77, 44.61], [-8.16, 3.35, 44.61], [-9.11, 5.98, 44.65], [-6.24, 2.06, 42.37], [-8.15, 7.29, 42.37], [-9.11, 2.06, 42.37], [-10.07, 0.75, 40.15], [-8.15, 3.37, 40.15], [-9.11, 5.98, 40.15], [-6.24, 2.06, 37.94], [-8.15, 7.29, 37.94], [-9.11, 2.06, 37.94], [-10.07, 0.75, 35.72], [-8.15, 3.37, 35.72], [-9.11, 5.98, 35.72], [-6.24, 2.06, 33.5], [-8.15, 7.29, 33.5], [-9.11, 2.06, 33.5], [-10.1, 0.77, 31.29], [-8.13, 3.37, 31.31], [-9.12, 5.98, 31.3], [-6.3, 1.98, 29.22], [-8.36, 7.3, 29.01], [-9.11, 2.02, 29.08], [-9.78, 0.61, 26.18], [-8.19, 3.29, 26.93], [-9.11, 5.86, 26.81]], "largest_force_eV_per_A": 0.042}, "run_times": ["structure search with the learned potential PET-MAD and D3 (194 atoms): 502 s on 16 vCPUs (AMD EPYC).", "r²SCAN+rVV10 potentials and edges of a bulk crystal in our DFT code, 2 runs (3 to 13 atoms): 4 to 6 s each on 16 vCPUs (AMD EPYC).", "HSE06 band edges of a bulk crystal in our DFT code, 2 runs (3 to 13 atoms): 9 to 21 s each on 16 vCPUs (AMD EPYC).", "r²SCAN+rVV10 relaxation of a slab in our DFT code, 3 runs (90 to 194 atoms): 66 to 579 s each on 16 vCPUs (AMD EPYC, Intel Xeon).", "r²SCAN+rVV10 single point of a slab in our DFT code, 3 runs (90 to 194 atoms): 39 to 467 s each on 16 vCPUs (AMD EPYC)."]}